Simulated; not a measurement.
{"formula": "VMoSb4", "space_group": "Cm", "property": "orbital make-up of the electronic states", "method": {"name": "r²SCAN, with Löwdin's projections of the states", "program": "our DFT code", "known_error": "In our tests on 61 crystals, our DFT code and VASP agreed within 0.05 eV on a centre and 1 point on a share nine times in ten, but another choice of orbitals often changes a share by 10 to 60% of itself, and typically moves a centre by 0.1 eV, or by 0.3 for an early metal's d and 0.7 for a metal's p."}, "notes": ["Our DFT code projects the states on free atoms' orbitals, made orthogonal by Löwdin's method, and our own script averages over energy, so counts and shares are approximate.", "A shell's centre is the mean energy of the middle 80% of its filled states, over all its element's atoms, and its marks are the means around their 10% and 90% points. Its count includes its share of the bonds, so a formally empty shell has one too.", "Energies are from the Fermi level, and states are counted down to −17 eV. A shell may have gaps between its marks, so its centre is a mean and needn't be a level. Weight in a distant band can pull a mark far out, and the centre too.", "Densities of states are of both spins, and are converged to about 5%, except beside narrow peaks and in dips. Those at the Fermi level are averaged over about 0.1 eV, so beside a steep edge they take in its tail.", "The rest of the states lies in shells that aren't named, such as most elements' outer s, or in no orbital, as between the atoms. Most metals' empty p shells aren't projected on, so their neighbours' counts and shares take in part of that weight.", "These states are calculated without spin–orbit coupling, which would split Sb 5p.", "The remaining notes are on the crystal's structure and ground state.", "r²SCAN can give a metal moments that are too large, or that the real one lacks, and can choose the wrong order."], "values": {"filled_shells": {"V 3d": {"electrons_per_atom": 4.1, "centre_eV": -1.74, "lower_mark_eV": -4.5, "upper_mark_eV": -0.5}, "Mo 4d": {"electrons_per_atom": 5.6, "centre_eV": -2.59, "lower_mark_eV": -6.3, "upper_mark_eV": -0.9}, "Sb 5s": {"electrons_per_atom": 1.6, "centre_eV": -9.83, "lower_mark_eV": -12.2, "upper_mark_eV": -4.8}, "Sb 5p": {"electrons_per_atom": 3.3, "centre_eV": -3.72, "lower_mark_eV": -7.9, "upper_mark_eV": -1.4}}, "states_at_the_fermi_level_per_eV_per_atom": 0.22, "mean_states_per_eV_per_atom_in_ranges_from_the_fermi_level": {"−1.5 to 0 eV": 0.52, "−0.3 to 0 eV": 0.18, "0 to 0.3 eV": 0.42, "0 to 1.5 eV": 0.77}, "shares_at_the_fermi_level_percent": {"V 3d": 38, "Sb 5p": 27, "Mo 4d": 27, "Sb 5s": 3, "the rest": 4}, "states_at_the_fermi_level_per_eV_per_atom_of_its_element": {"V 3d": 0.5, "Mo 4d": 0.36, "Sb 5s": 0.011, "Sb 5p": 0.09}}, "structure": {"cell": {"a": 10.133, "b": 3.582, "c": 8.223, "beta": 120.46}, "sites": [["V", "2a", 0, 0, 0], ["Mo", "2a", 0.3086, 0, 0.3921], ["Sb", "2a", 0.0058, 0, 0.6617], ["Sb", "2a", 0.3063, 0, 0.7371], ["Sb", "2a", 0.5601, 0, 0.3028], ["Sb", "2a", 0.7511, 0, 0.0928]], "relaxed_in": "r²SCAN", "starting_structure": "a guess, made by putting other elements into another crystal's structure, and relaxing or resizing it with learned potentials"}, "ground_state": {"method": "r²SCAN", "program": "our DFT code", "energy_above_hull_meV_per_atom": 35, "magnetic_order": "antiferromagnetic"}, "notes_on_the_results": {"notes": ["Within 1.5 eV of the Fermi level the density of states, per eV and atom and averaged over about 0.1 eV, is highest (1.06) at +1.05 eV. Within 1.5 eV of the Fermi level it is lowest (0.18) at −0.10 eV."]}, "run_times": {"this_property": ["Our DFT code, r²SCAN single point with density of states (12 atoms, 200 k-points, 1,296-point k-mesh for the density of states, spin-polarised): 4.5 min on 16 vCPUs (AMD EPYC)."]}}